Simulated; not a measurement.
{"formula": "ZrZnAl", "space_group": "Imma", "property": "magnetic ordering temperature, exchange couplings and magnons", "method": {"name": "r²SCAN linear response, with a classical Monte Carlo", "program": "The DFT code and UppASD 6.0.2"}, "notes": ["The spins are turned slightly, with all the electrons free to relax, and the energy is mapped on E = −Σ J e·e over pairs of unit vectors, so a positive J favours parallel spins.", "The model leaves out anisotropy, which can hold a collinear order against a small gain.", "The Curie–Weiss temperature is much rougher than an ordering temperature, and can have the wrong sign where couplings compete.", "A coupling's neighbours are the number of such pairs that an atom of its first site has, on average."], "caution": "Some of these results are doubtful; see the notes after them.", "values": {"neel_temperature_K": null, "mean_field_temperature_K": null, "curie_weiss_temperature_K": 206, "model_keeps_the_order": false, "magnon_bandwidth_meV": null, "mean_spins_with_what_they_induce_μB": {"Zr": 0.56}, "chief_couplings": [{"pair": "Zr–Zr", "distance_Å": 3.17, "neighbours": 2, "spins": "parallel", "J_meV": 20.4}, {"pair": "Zr–Zr", "distance_Å": 3.26, "neighbours": 1, "spins": "parallel", "J_meV": 11.6}, {"pair": "Zr–Zr", "distance_Å": 3.26, "neighbours": 1, "spins": "opposed", "J_meV": 7.3}, {"pair": "Zr–Zr", "distance_Å": 5.2, "neighbours": 2, "spins": "parallel", "J_meV": 1.3}, {"pair": "Zr–Zr", "distance_Å": 5.24, "neighbours": 4, "spins": "parallel", "J_meV": -0.35}, {"pair": "Zr–Zr", "distance_Å": 5.24, "neighbours": 4, "spins": "opposed", "J_meV": -0.12}, {"pair": "Zr–Zr", "distance_Å": 5.31, "neighbours": 2, "spins": "opposed", "J_meV": -2.8}, {"pair": "Zr–Zr", "distance_Å": 6.12, "neighbours": 1, "spins": "opposed", "J_meV": -1.5}, {"pair": "Zr–Zr", "distance_Å": 6.12, "neighbours": 1, "spins": "parallel", "J_meV": -0.4}, {"pair": "Zr–Zr", "distance_Å": 6.18, "neighbours": 4, "spins": "opposed", "J_meV": -1.9}, {"pair": "Zr–Zr", "distance_Å": 6.18, "neighbours": 2, "spins": "opposed", "J_meV": -1.2}]}, "structure": {"cell": {"a": 5.199, "b": 5.308, "c": 7.405}, "sites": [["Zr", "4e", 0, 0.25, 0.6277], ["Zn", "4c", 0.25, 0.25, 0.25], ["Al", "4a", 0, 0, 0]], "relaxed_in": "r²SCAN", "starting_structure": "a guess, made by putting other elements into another crystal's structure, and relaxing or resizing it with learned potentials"}, "ground_state": {"method": "r²SCAN", "program": "dft", "energy_above_hull_meV_per_atom": 0, "magnetic_order": "antiferromagnetic", "kind_of_order_is_decided_in_this_method": false}, "notes_on_the_results": {"notes": ["In this calculation it is a metal.", "All of one atom's couplings add up to: Zr +59.8 meV. In such a sum each counts as positive where it favours this order. The model fades them out between 12 and 24 Å, and each sum is of the faded ones, though the chief couplings are given whole. Pairs that the crystal's symmetry relates have different couplings in this order, which no Heisenberg model on a rigid lattice would give. One cause may be that the order strains the cell, so that the pairs' lengths differ from those listed by up to 0.03 Å. The couplings are therefore averaged for all but the magnons, and then add up to: Zr +53.8 meV. In the model, parallel spins lie 0.24 meV per spin above this order, with the structure held.", "Cooled in UppASD, the model ends in a spiral or canted state, 1.4 meV per spin below this order. That gain is 5.0% of the cooled state's energy. In that state the Zr–Zr pairs at 3.26 Å that are opposed in this order have a mean cosine of +0.77, and the Zr–Zr pairs at 6.18 Å that are opposed in this order have a mean cosine of +0.45.", "In a classical Monte Carlo (UppASD) the cooled state orders at 108 K, against 217 K in mean field. Since that state isn't the collinear order that was calculated, neither of its temperatures is given as a value. Couplings from small turns may not hold so far from the calculated order, so they suggest only that turning some spins would lower it. Moments this small change their size as they turn, which the model leaves out, so the temperatures may be wrong by a factor of two or more.", "The response is on a k-mesh of 500 points, with a smearing of 0.1 eV.", "A metal's distant couplings converge slowly. In our test on 142 metals of up to 16 atoms, by the force theorem, a k-mesh 1.5 times as fine, with the couplings faded out by 36 Å, changed the mean-field temperature by a median 1%. It changed those stiffnesses and magnon speeds that we would give as values by a median 3%, and one in ten by over 14%, and it reversed the order's stability against small turns in 9 of the metals.", "The remaining notes are on the crystal's structure and ground state.", "The magnetic order is undecided, since the lowest states are too close to rank with confidence. DFT often gives a metal weak moments that the real one lacks, so this one's may not be real.", "In its magnetic order, a distortion strains the crystal by up to 0.3% and shifts atoms by up to 0.01 Å, which is averaged out in the structure that is given."]}, "run_times": {"this_property": ["r²SCAN single point (12 atoms, 72 k-points, spin-polarised, light settings): 13 s on 4 vCPUs (AMD EPYC).", "r²SCAN single point with exchange couplings (12 atoms, 500 k-points, spin-polarised): 14 min on 16 vCPUs (Intel Xeon).", "UppASD, classical Heisenberg Monte Carlo temperature scan with the model's ground state and spin waves (4 spins and 2,228 couplings per cell, supercells of some thousands of spins): 4.5 min on 4 vCPUs (AMD EPYC).", "Together these used 4.0 vCPU-hours."]}}